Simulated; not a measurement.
{"formula": "Ti6FeS2", "space_group": "P-62m", "property": "plasma frequency and Fermi velocity", "method": {"name": "r²SCAN", "program": "The DFT code and BoltzTraP2 26.3.1", "known_error": "In our tests on 28 metals, its plasma frequencies missed the measured ones by 13% in the median and were mostly too high, most of all in the magnets Fe and FeSn, at 1.7 and 2.6 times the measured."}, "notes": ["BoltzTraP2 interpolated the bands from 154 irreducible k-points. The sums over the Fermi surface are at 300 K, without spin–orbit coupling. The plasma frequency is Drude's, unscreened. All electrons are taken to have one mean free path λ, which isn't calculated. Correlations that make electrons heavier are left out.", "These are the figures of the magnetic order that is given, and can change much with that order.", "The remaining notes are on the crystal's structure and ground state.", "r²SCAN can give a metal moments that are too large, or that the real one lacks, and can choose the wrong order."], "values": {"plasma_frequency_eV": 3.01, "rms_fermi_velocity_1e5_m_per_s": 2.75, "resistivity_times_mean_free_path_1e-16_ohm_m2": 15.8, "lowest_plasma_frequency_eV": 2.01, "highest_plasma_frequency_eV": 4.37, "resistivity_times_mean_free_path_along_best_axis_1e-16_ohm_m2": 7.54, "resistivity_times_mean_free_path_along_worst_axis_1e-16_ohm_m2": 35.1, "spin_polarisation_of_current_percent": 15}, "structure": {"cell": {"a": 6.768, "c": 3.273}, "sites": [["Ti", "3f", 0.4178, 0, 0], ["Ti", "3g", 0.7446, 0, 0.5], ["Fe", "1a", 0, 0, 0], ["S", "2d", "1/3", "2/3", 0.5]], "relaxed_in": "r²SCAN", "starting_structure": "a guess, made by putting other elements into a known structure and scaling its cell"}, "ground_state": {"method": "r²SCAN", "program": "dft", "energy_above_hull_meV_per_atom": 83, "magnetic_order": "ferromagnetic"}, "notes_on_the_results": {"notes": ["The plasma frequency is 2.01 eV in the ab plane and 4.37 along c, with a root mean square of 3.01.", "The resistivity times λ is 35.1 × 10⁻¹⁶ Ω m² in the ab plane and 7.54 along c, with a harmonic mean of 15.8.", "The mean plasma frequency is 2.28 eV for the majority spin and 1.96 eV for the minority spin, which add in squares. In these sums the two spins have 0.39 and 0.27 states per eV and atom, with root-mean-square velocities of 2.72 and 2.79 × 10⁵ m/s. With one relaxation time, the current's spin polarisation is 15%, in favour of the majority spin."]}, "run_times": {"this_property": ["r²SCAN single point with band energies, 3 runs (9 atoms, 960 k-points, spin-polarised): from 27 s (bands at 154 k-points) to 43 s (bands at 320 k-points) on 16 vCPUs (AMD EPYC), summing to 1.7 min.", "BoltzTraP2, band interpolation and Boltzmann transport, 2 runs (9 atoms, 16 bands): 5 s (64 irreducible k-points) and 5 s (154 irreducible k-points) on 4 vCPUs (Intel Xeon).", "Together these used 27 vCPU-minutes."]}}